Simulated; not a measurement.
{"formula": "Zr5GaSb2", "space_group": "I4/mcm", "property": "orbital make-up of the electronic states", "method": {"name": "r²SCAN, with Löwdin's projections of the states", "program": "our DFT code", "known_error": "In our tests on 61 crystals, our DFT code and VASP agreed within 0.05 eV on a centre and 1 point on a share nine times in ten, but another choice of orbitals often changes a share by 10 to 60% of itself, and typically moves a centre by 0.1 eV, or by 0.3 for an early metal's d and 0.7 for a metal's p."}, "notes": ["Our DFT code projects the states on free atoms' orbitals, made orthogonal by Löwdin's method, and our own script averages over energy, so counts and shares are approximate.", "A shell's centre is the mean energy of the middle 80% of its filled states, over all its element's atoms, and its marks are the means around their 10% and 90% points. Its count includes its share of the bonds, so a formally empty shell has one too.", "Energies are from the Fermi level, and states are counted down to −17 eV. A shell may have gaps between its marks, so its centre is a mean and needn't be a level. Weight in a distant band can pull a mark far out, and the centre too.", "Densities of states are of both spins, and are converged to about 5%, except beside narrow peaks and in dips. Those at the Fermi level are averaged over about 0.1 eV, so beside a steep edge they take in its tail.", "The rest of the states lies in shells that aren't named, such as most elements' outer s, or in no orbital, as between the atoms. Most metals' empty p shells aren't projected on, so their neighbours' counts and shares take in part of that weight.", "These states are calculated without spin–orbit coupling, which would split Sb 5p."], "values": {"filled_shells": {"Zr 4d": {"electrons_per_atom": 3.2, "centre_eV": -1.71, "lower_mark_eV": -5.2, "upper_mark_eV": -0.4}, "Ga 4s": {"electrons_per_atom": 1.1, "centre_eV": -6.71, "lower_mark_eV": -8.1, "upper_mark_eV": -3.6}, "Ga 4p": {"electrons_per_atom": 2.4, "centre_eV": -2.43, "lower_mark_eV": -6.0, "upper_mark_eV": -1.0}, "Sb 5s": {"electrons_per_atom": 1.4, "centre_eV": -10.25, "lower_mark_eV": -10.8, "upper_mark_eV": -8.6}, "Sb 5p": {"electrons_per_atom": 3.6, "centre_eV": -3.65, "lower_mark_eV": -5.0, "upper_mark_eV": -2.1}}, "states_at_the_fermi_level_per_eV_per_atom": 0.52, "mean_states_per_eV_per_atom_in_ranges_from_the_fermi_level": {"−1.5 to 0 eV": 0.88, "−0.3 to 0 eV": 0.56, "0 to 0.3 eV": 0.54, "0 to 1.5 eV": 0.6}, "shares_at_the_fermi_level_percent": {"Zr 4d": 85, "Sb 5p": 4, "Ga 4p": 3, "the rest": 8}, "states_at_the_fermi_level_per_eV_per_atom_of_its_element": {"Zr 4d": 0.71, "Ga 4s": 0.004, "Ga 4p": 0.12, "Sb 5s": 0.008, "Sb 5p": 0.072}}, "structure": {"cell": {"a": 11.115, "c": 5.538}, "sites": [["Zr", "4b", 0, 0.5, 0.25], ["Zr", "16k", 0.0759, 0.213, 0], ["Ga", "4a", 0, 0, 0.25], ["Sb", "8h", 0.1635, 0.6635, 0]], "relaxed_in": "r²SCAN", "starting_structure": "a guess, made by putting other elements into a known structure and scaling its cell"}, "ground_state": {"method": "r²SCAN", "program": "our DFT code", "energy_above_hull_meV_per_atom": 0, "magnetic_order": "none"}, "notes_on_the_results": {"notes": ["Within 1.5 eV of the Fermi level the density of states, per eV and atom and averaged over about 0.1 eV, is highest (1.42) at −0.65 eV. It stays above half of that from −1.08 to −0.28 eV. Within 1.5 eV of the Fermi level it is lowest (0.39) at +0.95 eV."]}, "run_times": {"this_property": ["Our DFT code, r²SCAN single point with density of states (16 atoms, 7×7×7 k-mesh, 13×13×13 k-mesh for the density of states): 63 s on 16 vCPUs (Intel Xeon)."]}}